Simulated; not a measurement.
{"material": "Fd-3m Si(110) on Pmc2₁ AlGaN₂(100) [wurtzite (11-20)]", "family": "junctions of semiconductors and insulators", "design": {"substrate": "AlGaN2", "film": "Si", "fit": 1}, "method": "One abrupt interface between two stoichiometric slabs in vacuum, at 0 K, with the film strained to the substrate. Indices are on the axes of each space group's standard setting. Each crystal was relaxed beforehand in r²SCAN+rVV10 in VASP. The learned potential PET-MAD ranked its faces and endings, and with D3 chose the arrangement, and but for magnetic metals and some other magnets set the film's thinning and inner displacements and each slab's far face, which DFT holds as they are. r²SCAN+rVV10 in our DFT code (PAW, 480 eV, dipole correction) relaxed up to 6 Å on each side of the interface, and the same atoms of each slab alone, for up to three pairs of endings. The values are those of the pair with the highest work of separation less the cost of its two cuts, which is the potential's less what the bare slabs gain in DFT. Band edges are those of the unstrained bulk crystals in HSE06, plus any spin–orbit shift from r²SCAN in VASP, lined up by the atoms' potentials in each slab's middle, and followed to the interface along any field there.", "check_against_measurements": {"summary": "The valence offsets were compared with published measurements on 103 pairs, whatever face was measured, and the conduction offsets on 40, many of them derived from measured gaps. They were 0.91 and 0.93 eV off (root mean square). Half of the valence offsets were within 0.38 eV, but 19 missed by over 1 eV, and the worst by 3.9 eV. Sorted afterwards, those with a face that is said to be made neutral by a partly filled plane, or with a warning of a field, did no better than predicting no change, and those with a gap of over 6 eV were about 1.2 eV off. The work and the dipole are unchecked. About a fifth of the library was added after this comparison: most of its magnets, ordered alloys and semimetals, every crystal of over 24 atoms, and those with Pr, Nd or a noble gas.", "properties": {"valence offset": {"bar": "missed, with a mean error in a change of 0.92 eV, against a bar of 0.35 and 1.76 for predicting no change", "least_change_taken_as_resolved": "0.95 eV"}, "conduction offset": {"bar": "missed, with a mean error in a change of 0.70 eV, against a bar of 0.35 and 1.42 for predicting no change", "least_change_taken_as_resolved": "0.95 eV"}}}, "known_limit": "Our DFT code often warns that a k-mesh, which is shifted off Γ, lacks the crystal's symmetry. For 107 bulk crystals with that warning, the HSE06 gaps were within 0.1 eV of VASP's. Its effect on the slabs is untested.", "warnings": ["Under this face, AlGaN₂'s ordered cell has planes with unlike shares of Ga and Al, where a random alloy's are alike. So its bare levels and the values belong to this ordering and ending, and needn't be the alloy's.", "AlGaN₂ is a small ordered cell, which stands for a crystal whose mixed atoms are usually disordered. Its gap and band edges may differ from a random one's by a few tenths of an eV.", "Nothing tests how far the two crystals would react in time, or whether this interface could be grown. Other faces, endings or oxygen contents can give very different values."], "caution": "Some of these results are doubtful; see the notes after them.", "substrate": {"formula": "AlGaN2", "space_group": "Pmc2_1", "lattice_lengths_A": [3.141, 5.435, 5.088], "face": "(100)", "cells_in_the_ending": 1, "outer_planes_before_relaxing": "Ga₂N₂, Al₂N₂ at 1.6 Å", "on_the_relaxed_bare_face": "each element's outermost atom lies at a depth of 0.0 Å for N, 0.2 Å for Ga and 1.5 Å for Al", "hse06_gap_eV": 4.39, "r2scan_rvv10_gap_without_spin_orbit_coupling_eV": 3.55, "spin_orbit_coupling_included": true, "bare_ionisation_energy_eV": 6.97, "bare_electron_affinity_eV": 2.58}, "film": {"formula": "Si", "space_group": "Fd-3m", "lattice_lengths_A": [5.431, 5.431, 5.431], "face": "(110)", "cells_in_the_ending": 1, "outer_planes_before_relaxing": "Si₂, Si₂ at 1.9 Å", "note": "The lattice lengths are the unstrained crystal's, and the bare levels the strained film's.", "hse06_gap_eV": 1.12, "r2scan_rvv10_gap_without_spin_orbit_coupling_eV": 0.72, "spin_orbit_coupling_included": false, "bare_ionisation_energy_eV": 5.5, "bare_electron_affinity_eV": 4.39}, "fit": "4 cells of Si(110) on 3 of AlGaN₂(100), with [001] along [010], in 83.0 Å² and 248 atoms; the film is strained by +0.1% and −0.6% in the plane and +0.2% along its normal", "values": {"valence_offset_eV": 2.17, "conduction_offset_eV": -1.1, "work_of_separation_J_per_m2": 2.62, "shortest_distance_across_A": 1.79, "interface_dipole_eV": 0.7, "alignment": "straddling (type I), with the lower conduction edge in Si and the higher valence edge in Si"}, "standard_errors": {}, "definitions": {"valence_offset_eV": "The film's valence edge less the substrate's.", "conduction_offset_eV": "The film's conduction edge less the substrate's.", "work_of_separation_J_per_m2": "The energy to part the interface into two relaxed slabs, with the film still strained.", "shortest_distance_across_A": "The shortest distance between an atom of the substrate and one of the film.", "interface_dipole_eV": "How far joining raises the film's levels against the substrate's, from where a common vacuum level puts them."}, "search": ["the learned potential PET-MAD, with D3's dispersion, relaxed 32 placings of 2 pairs of endings, and has a work of separation of 2.63 J/m² for this one", "AlGaN₂ ends, before relaxing and in one cell of its face, in Ga₂N₂, Al₂N₂ at 1.6 Å", "Si ends, before relaxing and in one cell of its face, in Si₂, Si₂ at 1.9 Å", "AlGaN₂'s indices are on its ordered cell's axes, and its (100) is the (11-20) face of its parent wurtzite", "the far face of Si, away from the interface, is capped with hydrogen, which the count of atoms includes"], "other_endings": ["in the same DFT with AlGaN₂ ending in Al₂N₂, Ga₂N₂ at 1.6 Å, which ranks 0.24 J/m² behind: valence offset +2.51 eV, conduction offset −0.76 eV, dipole +1.33 eV and work of separation 2.37 J/m², with a bare ionisation energy of 6.69 eV for AlGaN₂ and Si–N nearest across (its joined cell's furthest atom, of Si, moved 0.65 Å; less sure, for states deep in a bare slab's gap)"], "bonding": "shortest distance across 1.79 Å (Si–N, the film's atom first); contacts within 1.17 times their covalent radii and 0.7 Å of both atoms' shortest: Si–N 6.0 per nm² at 1.79–1.84 Å, Si–Ga 6.0 per nm² at 2.31–2.42 Å", "structure": {"cell_A": [[0.0, 5.435, 0.0], [-15.263, 0.0, 0.0], [0.0, 0.0, 56.0]], "symbols": "Al Al N N Ga Ga N N Al Al N N Ga Ga N N Al Al N N Ga Ga N N Al Al N N Ga Ga N N Al Al N N Ga Ga N N Al Al N N Ga Ga N N Al Al N N Ga Ga N N Al Al N N Ga Ga N N Al Al N N Ga Ga N N Al Al N N Ga Ga N N Al Al N N Ga Ga N N Al Al N N Ga Ga N N Al Al N N Ga Ga N N Al Al N N Ga Ga N N Al Al N N Ga Ga N N Al Al N N Ga Ga N N Al Al N N Ga Ga N N Al Al N N Ga Ga N N Si Si Si Si Si Si Si Si Si Si Si Si Si Si Si Si Si Si Si Si Si Si Si Si H H Si Si Si Si Si Si Si Si Si Si Si Si Si Si Si Si Si Si Si Si Si Si Si Si H H Si Si Si Si Si Si Si Si Si Si Si Si Si Si Si Si Si Si Si Si Si Si Si Si H H Si Si Si Si Si Si Si Si Si Si Si Si Si Si Si Si Si Si Si Si Si Si Si Si H H", "substrate_atoms": 144, "positions_from_the_learned_potential_A": [[-7.73, 3.44, 7.58], [-5.18, 1.99, 7.57], [-9.49, 3.59, 7.36], [-6.94, 1.84, 7.36], [-5.08, 4.53, 8.88], [-7.62, 0.9, 8.88], [-7.04, 4.5, 8.93], [-9.58, 0.94, 8.93], [-7.63, 3.61, 10.52], [-5.09, 1.82, 10.52], [-9.53, 3.59, 10.49], [-6.98, 1.84, 10.49], [-5.08, 4.52, 12.07], [-7.63, 0.91, 12.07], [-7.04, 4.49, 12.07], [-9.59, 0.94, 12.07], [-7.63, 3.62, 13.64], [-5.09, 1.82, 13.64], [-9.52, 3.58, 13.64], [-6.98, 1.85, 13.64], [-5.09, 4.52, 15.21], [-7.63, 0.92, 15.21], [-7.05, 4.49, 15.21], [-9.6, 0.94, 15.21], [-7.63, 3.62, 16.78], [-5.09, 1.82, 16.78], [-9.52, 3.58, 16.78], [-6.98, 1.85, 16.78], [-5.09, 4.52, 18.35], [-7.63, 0.92, 18.35], [-7.05, 4.49, 18.35], [-9.6, 0.94, 18.35], [-7.64, 3.61, 19.93], [-5.1, 1.82, 19.91], [-9.53, 3.58, 19.92], [-6.98, 1.84, 19.94], [-5.11, 4.54, 21.46], [-7.65, 0.9, 21.5], [-7.05, 4.47, 21.55], [-9.6, 0.92, 21.42], [-7.65, 3.56, 23.12], [-5.09, 1.87, 23.05], [-9.54, 3.49, 23.04], [-6.96, 1.8, 23.12], [-4.98, 4.68, 24.52], [-7.82, 0.83, 24.63], [-6.89, 4.45, 24.71], [-9.66, 0.71, 24.35], [-2.64, 3.44, 7.58], [-0.09, 1.99, 7.57], [-4.4, 3.59, 7.36], [-1.85, 1.84, 7.36], [-15.25, 4.53, 8.88], [-2.53, 0.9, 8.88], [-1.95, 4.5, 8.93], [-4.49, 0.94, 8.93], [-2.54, 3.61, 10.52], [-15.26, 1.82, 10.52], [-4.44, 3.59, 10.49], [-1.89, 1.84, 10.49], [-15.26, 4.52, 12.07], [-2.54, 0.91, 12.07], [-1.96, 4.49, 12.07], [-4.5, 0.94, 12.07], [-2.54, 3.62, 13.64], [-0.0, 1.82, 13.64], [-4.43, 3.58, 13.64], [-1.89, 1.85, 13.64], [-0.0, 4.52, 15.21], [-2.55, 0.92, 15.21], [-1.96, 4.49, 15.21], [-4.51, 0.94, 15.21], [-2.54, 3.62, 16.78], [-0.0, 1.82, 16.78], [-4.43, 3.58, 16.78], [-1.89, 1.85, 16.78], [-0.0, 4.52, 18.35], [-2.55, 0.92, 18.35], [-1.96, 4.49, 18.35], [-4.51, 0.94, 18.35], [-2.55, 3.62, 19.9], [-15.26, 1.83, 19.9], [-4.44, 3.59, 19.94], [-1.89, 1.86, 19.93], [-0.01, 4.55, 21.44], [-2.56, 0.92, 21.46], [-1.96, 4.51, 21.48], [-4.51, 0.96, 21.52], [-2.5, 3.62, 23.01], [-15.25, 1.84, 23.01], [-4.38, 3.63, 23.07], [-1.87, 1.85, 23.05], [-15.17, 4.53, 24.64], [-2.38, 0.96, 24.65], [-1.92, 4.48, 24.65], [-4.38, 1.08, 24.68], [-12.81, 3.44, 7.58], [-10.27, 1.99, 7.57], [-14.57, 3.59, 7.36], [-12.03, 1.84, 7.36], [-10.17, 4.53, 8.88], [-12.71, 0.9, 8.88], [-12.12, 4.5, 8.93], [-14.67, 0.94, 8.93], [-12.72, 3.61, 10.52], [-10.17, 1.82, 10.52], [-14.61, 3.59, 10.49], [-12.07, 1.84, 10.49], [-10.17, 4.52, 12.07], [-12.72, 0.91, 12.07], [-12.13, 4.49, 12.07], [-14.68, 0.94, 12.07], [-12.72, 3.62, 13.64], [-10.18, 1.82, 13.64], [-14.61, 3.58, 13.64], [-12.06, 1.85, 13.64], [-10.18, 4.52, 15.21], [-12.72, 0.92, 15.21], [-12.14, 4.49, 15.21], [-14.68, 0.94, 15.21], [-12.72, 3.62, 16.78], [-10.18, 1.82, 16.78], [-14.61, 3.58, 16.78], [-12.06, 1.85, 16.78], [-10.18, 4.52, 18.35], [-12.72, 0.92, 18.35], [-12.14, 4.49, 18.35], [-14.68, 0.94, 18.35], [-12.71, 3.62, 19.91], [-10.18, 1.81, 19.89], [-14.61, 3.59, 19.92], [-12.07, 1.85, 19.92], [-10.16, 4.5, 21.5], [-12.72, 0.9, 21.46], [-12.14, 4.48, 21.5], [-14.68, 0.95, 21.48], [-12.76, 3.6, 23.03], [-10.21, 1.75, 22.99], [-14.66, 3.62, 23.03], [-12.12, 1.84, 23.03], [-10.24, 4.42, 24.63], [-12.61, 0.94, 24.66], [-12.38, 4.44, 24.69], [-14.74, 1.04, 24.68], [-0.27, 0.76, 47.42], [-2.18, 4.85, 47.43], [-2.18, 3.48, 45.52], [-0.28, 2.12, 45.52], [-0.28, 0.76, 43.61], [-2.19, 4.83, 43.61], [-2.19, 3.48, 41.69], [-0.28, 2.11, 41.69], [-0.28, 0.76, 39.77], [-2.19, 4.83, 39.77], [-2.19, 3.48, 37.84], [-0.28, 2.11, 37.84], [-0.28, 0.76, 35.92], [-2.19, 4.83, 35.92], [-2.19, 3.48, 34.0], [-0.28, 2.11, 34.0], [-0.28, 0.76, 32.07], [-2.19, 4.83, 32.07], [-2.19, 3.53, 30.07], [-0.31, 2.1, 30.09], [-0.24, 0.8, 28.09], [-2.18, 4.83, 28.03], [-2.19, 3.38, 26.04], [-0.0, 2.07, 26.05], [-0.27, 1.63, 48.64], [-2.18, 3.98, 48.64], [-4.09, 0.76, 47.42], [-6.0, 4.85, 47.43], [-6.0, 3.48, 45.52], [-4.09, 2.12, 45.52], [-4.09, 0.76, 43.61], [-6.0, 4.83, 43.61], [-6.01, 3.48, 41.69], [-4.1, 2.11, 41.69], [-4.1, 0.76, 39.77], [-6.01, 4.83, 39.77], [-6.01, 3.48, 37.84], [-4.1, 2.11, 37.84], [-4.1, 0.76, 35.92], [-6.01, 4.83, 35.92], [-6.01, 3.48, 34.0], [-4.1, 2.11, 34.0], [-4.1, 0.76, 32.07], [-6.01, 4.83, 32.07], [-5.95, 3.48, 30.13], [-4.06, 2.1, 30.1], [-4.1, 0.85, 28.08], [-5.98, 4.89, 28.22], [-6.44, 3.64, 26.28], [-4.39, 2.24, 26.08], [-4.09, 1.63, 48.64], [-5.99, 3.98, 48.64], [-7.91, 0.76, 47.42], [-9.81, 4.85, 47.43], [-9.81, 3.48, 45.52], [-7.91, 2.12, 45.52], [-7.91, 0.76, 43.61], [-9.82, 4.83, 43.61], [-9.82, 3.48, 41.69], [-7.91, 2.11, 41.69], [-7.91, 0.76, 39.77], [-9.82, 4.83, 39.77], [-9.82, 3.48, 37.84], [-7.91, 2.11, 37.84], [-7.91, 0.76, 35.92], [-9.82, 4.83, 35.92], [-9.82, 3.48, 34.0], [-7.91, 2.11, 34.0], [-7.91, 0.76, 32.07], [-9.82, 4.83, 32.07], [-9.82, 3.44, 30.24], [-7.89, 2.15, 30.23], [-7.92, 0.68, 28.46], [-9.84, 4.8, 28.37], [-9.84, 3.29, 26.6], [-7.95, 2.01, 26.63], [-7.91, 1.63, 48.64], [-9.81, 3.98, 48.64], [-11.72, 0.76, 47.42], [-13.63, 4.85, 47.43], [-13.63, 3.48, 45.52], [-11.72, 2.12, 45.52], [-11.73, 0.76, 43.61], [-13.63, 4.83, 43.61], [-13.64, 3.48, 41.69], [-11.73, 2.11, 41.69], [-11.73, 0.76, 39.77], [-13.64, 4.83, 39.77], [-13.64, 3.48, 37.84], [-11.73, 2.11, 37.84], [-11.73, 0.76, 35.92], [-13.64, 4.83, 35.92], [-13.64, 3.48, 34.0], [-11.73, 2.11, 34.0], [-11.73, 0.76, 32.07], [-13.64, 4.83, 32.07], [-13.68, 3.48, 30.12], [-11.76, 2.15, 30.24], [-11.74, 0.71, 28.45], [-13.62, 4.86, 28.2], [-13.2, 3.75, 26.16], [-11.75, 1.99, 26.58], [-11.72, 1.63, 48.64], [-13.63, 3.98, 48.64]], "relaxed_positions_A": [[-7.73, 3.44, 7.58], [-5.18, 1.99, 7.57], [-9.49, 3.59, 7.36], [-6.94, 1.84, 7.36], [-5.08, 4.53, 8.88], [-7.62, 0.9, 8.88], [-7.04, 4.5, 8.93], [-9.58, 0.94, 8.93], [-7.63, 3.61, 10.52], [-5.09, 1.82, 10.52], [-9.53, 3.59, 10.49], [-6.98, 1.84, 10.49], [-5.08, 4.52, 12.07], [-7.63, 0.91, 12.07], [-7.04, 4.49, 12.07], [-9.59, 0.94, 12.07], [-7.63, 3.62, 13.64], [-5.09, 1.82, 13.64], [-9.52, 3.58, 13.64], [-6.98, 1.85, 13.64], [-5.09, 4.52, 15.21], [-7.63, 0.92, 15.21], [-7.05, 4.49, 15.21], [-9.6, 0.94, 15.21], [-7.63, 3.62, 16.78], [-5.09, 1.82, 16.78], [-9.52, 3.58, 16.78], [-6.98, 1.85, 16.78], [-5.09, 4.52, 18.35], [-7.63, 0.92, 18.35], [-7.05, 4.49, 18.35], [-9.6, 0.94, 18.35], [-7.64, 3.61, 19.94], [-5.1, 1.82, 19.93], [-9.52, 3.59, 19.91], [-6.98, 1.84, 19.94], [-5.11, 4.54, 21.48], [-7.65, 0.91, 21.53], [-7.05, 4.47, 21.56], [-9.59, 0.93, 21.42], [-7.65, 3.56, 23.15], [-5.07, 1.87, 23.09], [-9.53, 3.51, 23.04], [-6.93, 1.81, 23.13], [-4.98, 4.71, 24.51], [-7.79, 0.85, 24.67], [-6.87, 4.46, 24.74], [-9.62, 0.74, 24.33], [-2.64, 3.44, 7.58], [-0.09, 1.99, 7.57], [-4.4, 3.59, 7.36], [-1.85, 1.84, 7.36], [-15.25, 4.53, 8.88], [-2.53, 0.9, 8.88], [-1.95, 4.5, 8.93], [-4.49, 0.94, 8.93], [-2.54, 3.61, 10.52], [-15.26, 1.82, 10.52], [-4.44, 3.59, 10.49], [-1.89, 1.84, 10.49], [-15.26, 4.52, 12.07], [-2.54, 0.91, 12.07], [-1.96, 4.49, 12.07], [-4.5, 0.94, 12.07], [-2.54, 3.62, 13.64], [-0.0, 1.82, 13.64], [-4.43, 3.58, 13.64], [-1.89, 1.85, 13.64], [-0.0, 4.52, 15.21], [-2.55, 0.92, 15.21], [-1.96, 4.49, 15.21], [-4.51, 0.94, 15.21], [-2.54, 3.62, 16.78], [-0.0, 1.82, 16.78], [-4.43, 3.58, 16.78], [-1.89, 1.85, 16.78], [-0.0, 4.52, 18.35], [-2.55, 0.92, 18.35], [-1.96, 4.49, 18.35], [-4.51, 0.94, 18.35], [-2.54, 3.61, 19.91], [-15.26, 1.82, 19.91], [-4.44, 3.59, 19.93], [-1.89, 1.84, 19.92], [-0.0, 4.53, 21.46], [-2.54, 0.89, 21.48], [-1.96, 4.47, 21.48], [-4.5, 0.96, 21.53], [-2.48, 3.55, 23.03], [-15.25, 1.83, 23.03], [-4.37, 3.63, 23.08], [-1.87, 1.79, 23.03], [-15.13, 4.47, 24.69], [-2.33, 0.84, 24.7], [-1.89, 4.36, 24.63], [-4.33, 1.07, 24.71], [-12.81, 3.44, 7.58], [-10.27, 1.99, 7.57], [-14.57, 3.59, 7.36], [-12.03, 1.84, 7.36], [-10.17, 4.53, 8.88], [-12.71, 0.9, 8.88], [-12.12, 4.5, 8.93], [-14.67, 0.94, 8.93], [-12.72, 3.61, 10.52], [-10.17, 1.82, 10.52], [-14.61, 3.59, 10.49], [-12.07, 1.84, 10.49], [-10.17, 4.52, 12.07], [-12.72, 0.91, 12.07], [-12.13, 4.49, 12.07], [-14.68, 0.94, 12.07], [-12.72, 3.62, 13.64], [-10.18, 1.82, 13.64], [-14.61, 3.58, 13.64], [-12.06, 1.85, 13.64], [-10.18, 4.52, 15.21], [-12.72, 0.92, 15.21], [-12.14, 4.49, 15.21], [-14.68, 0.94, 15.21], [-12.72, 3.62, 16.78], [-10.18, 1.82, 16.78], [-14.61, 3.58, 16.78], [-12.06, 1.85, 16.78], [-10.18, 4.52, 18.35], [-12.72, 0.92, 18.35], [-12.14, 4.49, 18.35], [-14.68, 0.94, 18.35], [-12.71, 3.62, 19.92], [-10.18, 1.82, 19.9], [-14.61, 3.59, 19.91], [-12.07, 1.86, 19.91], [-10.15, 4.51, 21.51], [-12.72, 0.91, 21.47], [-12.13, 4.5, 21.49], [-14.68, 0.94, 21.48], [-12.76, 3.63, 23.04], [-10.21, 1.77, 23.01], [-14.64, 3.6, 23.02], [-12.12, 1.87, 23.03], [-10.25, 4.47, 24.63], [-12.67, 1.02, 24.68], [-12.32, 4.53, 24.66], [-14.75, 1.05, 24.69], [-0.33, 0.82, 47.48], [-2.24, 4.91, 47.48], [-2.24, 3.54, 45.58], [-0.33, 2.18, 45.58], [-0.34, 0.82, 43.66], [-2.25, 4.89, 43.66], [-2.25, 3.54, 41.74], [-0.34, 2.17, 41.74], [-0.34, 0.82, 39.82], [-2.25, 4.89, 39.82], [-2.25, 3.54, 37.9], [-0.34, 2.17, 37.9], [-0.34, 0.82, 35.97], [-2.25, 4.89, 35.97], [-2.25, 3.54, 34.05], [-0.34, 2.17, 34.05], [-0.34, 0.82, 32.12], [-2.25, 4.89, 32.12], [-2.26, 3.58, 30.13], [-0.36, 2.16, 30.14], [-0.32, 0.78, 28.2], [-2.25, 4.88, 28.11], [-2.18, 3.46, 26.15], [-0.55, 1.69, 26.04], [-0.33, 1.69, 48.69], [-2.24, 4.04, 48.69], [-4.15, 0.82, 47.48], [-6.06, 4.91, 47.48], [-6.06, 3.54, 45.58], [-4.15, 2.18, 45.58], [-4.15, 0.82, 43.66], [-6.06, 4.89, 43.66], [-6.06, 3.54, 41.74], [-4.16, 2.17, 41.74], [-4.16, 0.82, 39.82], [-6.06, 4.89, 39.82], [-6.06, 3.54, 37.9], [-4.16, 2.17, 37.9], [-4.16, 0.82, 35.97], [-6.06, 4.89, 35.97], [-6.06, 3.54, 34.05], [-4.16, 2.17, 34.05], [-4.16, 0.82, 32.12], [-6.06, 4.89, 32.12], [-6.02, 3.53, 30.18], [-4.13, 2.16, 30.17], [-4.16, 0.91, 28.16], [-6.02, 4.92, 28.25], [-6.43, 3.63, 26.32], [-4.34, 2.25, 26.13], [-4.15, 1.69, 48.69], [-6.05, 4.04, 48.69], [-7.96, 0.82, 47.48], [-9.87, 4.91, 47.48], [-9.87, 3.54, 45.58], [-7.97, 2.18, 45.58], [-7.97, 0.82, 43.66], [-9.88, 4.89, 43.66], [-9.88, 3.54, 41.74], [-7.97, 2.17, 41.74], [-7.97, 0.82, 39.82], [-9.88, 4.89, 39.82], [-9.88, 3.54, 37.9], [-7.97, 2.17, 37.9], [-7.97, 0.82, 35.97], [-9.88, 4.89, 35.97], [-9.88, 3.54, 34.05], [-7.97, 2.17, 34.05], [-7.97, 0.82, 32.12], [-9.88, 4.89, 32.12], [-9.88, 3.52, 30.26], [-7.95, 2.2, 30.27], [-7.97, 0.71, 28.5], [-9.91, 4.84, 28.37], [-9.89, 3.32, 26.6], [-7.99, 2.03, 26.66], [-7.96, 1.69, 48.69], [-9.87, 4.04, 48.69], [-11.78, 0.82, 47.48], [-13.69, 4.91, 47.48], [-13.69, 3.54, 45.58], [-11.78, 2.18, 45.58], [-11.78, 0.82, 43.66], [-13.69, 4.89, 43.66], [-13.7, 3.54, 41.74], [-11.79, 2.17, 41.74], [-11.79, 0.82, 39.82], [-13.7, 4.89, 39.82], [-13.7, 3.54, 37.9], [-11.79, 2.17, 37.9], [-11.79, 0.82, 35.97], [-13.7, 4.89, 35.97], [-13.7, 3.54, 34.05], [-11.79, 2.17, 34.05], [-11.79, 0.82, 32.12], [-13.7, 4.89, 32.12], [-13.73, 3.53, 30.16], [-11.8, 2.21, 30.28], [-11.8, 0.8, 28.47], [-13.66, 4.9, 28.23], [-13.26, 3.89, 26.11], [-11.86, 2.09, 26.59], [-11.78, 1.69, 48.69], [-13.68, 4.04, 48.69]], "largest_force_eV_per_A": 0.049}, "notes_on_the_results": {"warnings": ["Alone, the slab of Si has states deep in its gap, as a face that isn't fully reconstructed does. Its bare levels, the dipole and the work may therefore be far from a real surface's, and so may the line-up where the crystals hardly bond."]}, "run_times": ["structure search with the learned potential PET-MAD and D3 (248 atoms): 664 s on 16 vCPUs (AMD EPYC).", "r²SCAN+rVV10 potentials and edges of a bulk crystal in our DFT code, 2 runs (2 to 8 atoms): 5 s each on 16 vCPUs (AMD EPYC, Intel Xeon).", "HSE06 band edges of a bulk crystal in our DFT code, 2 runs (2 to 8 atoms): 6 to 7 s each on 16 vCPUs (AMD EPYC, Intel Xeon).", "r²SCAN+rVV10 relaxation of a slab in our DFT code, 5 runs (104 to 248 atoms): 129 to 2,622 s each on 16 vCPUs (AMD EPYC).", "r²SCAN+rVV10 single point of a slab in our DFT code, 5 runs (104 to 248 atoms): 46 to 262 s each on 16 vCPUs (AMD EPYC)."]}